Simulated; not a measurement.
{"series": "B at the Σ3 (111)[1-10] symmetric tilt boundary of fcc metals", "what_changes": "the host", "about": "These values are gathered from the members' own records, and the series may have further members that aren't given here. A pair of members is compared in the methods that have both. The methods disagree on it if two put it in opposite orders, each by more than any stated margin, and it's otherwise too close to tell if one is within that margin. Signs are counted likewise. A percentage is null where the mean size is within the margin. Agreement between methods doesn't show that they're right.", "quantities": [{"quantity": "segregation energy, in eV: the guest's lowest form at the boundary less its lowest in the bulk, so negative where it's bound", "methods_and_checks": ["r²SCAN relaxations, from a learned potential's search, with the other methods as single points on those structures, scaled to their own lattices. They're at 0 K, with one guest in a small periodic cell. In our tests on 14 cases in metals, twice the area moved the lowest segregation energy by 0.04 eV on average (6% of the mean size, and at most 0.20 eV), and the change in the work of separation by 0.05 eV on average (5% of the mean size, and at most 0.39 eV). Harder searches on other potentials found a form over 0.05 eV lower, in the bulk or at the boundary, in none of 40 random cases, and on the faces in 1 of 40. This sort missed its lab check, of segregation energies in metals. Differences between guests' enthalpies in one metal were off by 0.43 eV, or 139% of their measured size. The median of three of our higher-energy boundaries stood for a polycrystal. Ours is the lowest site's energy at 0 K, while a measurement is made hot, and averages over many sites."], "members": [{"member": "Cu", "r²SCAN": 0.01, "PBEsol": 0.0, "RPBE": 0.01}, {"member": "Rh", "r²SCAN": 0.01, "PBEsol": 0.0, "RPBE": 0.0}, {"member": "Ir", "r²SCAN": 0.02, "PBEsol": 0.01, "RPBE": 0.02}], "agreement": {"margin": 0.05, "all methods": {"on_each_member's_sign": {"agree": 0, "disagree": 0, "too_close_to_tell": 3}, "on_each_pair's_order": {"agree": 0, "disagree": 0, "too_close_to_tell": 3}}, "PBEsol against r²SCAN": {"on_each_member's_sign": {"agree": 0, "disagree": 0, "too_close_to_tell": 3}, "on_each_pair's_order": {"agree": 0, "disagree": 0, "too_close_to_tell": 3}, "mean_difference": -0.01, "mean_absolute_difference_as_percent_of_the_mean_size": null, "mean_absolute_difference_in_changes_between_members_as_percent_of_their_mean_size": null}, "RPBE against r²SCAN": {"on_each_member's_sign": {"agree": 0, "disagree": 0, "too_close_to_tell": 3}, "on_each_pair's_order": {"agree": 0, "disagree": 0, "too_close_to_tell": 3}, "mean_difference": -0.00333, "mean_absolute_difference_as_percent_of_the_mean_size": null, "mean_absolute_difference_in_changes_between_members_as_percent_of_their_mean_size": null}}}, {"quantity": "change in the ideal work of separation, in eV for each guest, when the boundary is parted into two free faces, with the guest in its lowest form on or just under either face", "methods_and_checks": ["r²SCAN relaxations, from a learned potential's search, with the other methods as single points on those structures, scaled to their own lattices. They're at 0 K, with one guest in a small periodic cell. In our tests on 14 cases in metals, twice the area moved the lowest segregation energy by 0.04 eV on average (6% of the mean size, and at most 0.20 eV), and the change in the work of separation by 0.05 eV on average (5% of the mean size, and at most 0.39 eV). Harder searches on other potentials found a form over 0.05 eV lower, in the bulk or at the boundary, in none of 40 random cases, and on the faces in 1 of 40. This sort passed its lab check, of the sign of a guest's effect on cohesion in metals. Most of those measurements are loose, and the size of the change is unchecked."], "members": [{"member": "Cu", "r²SCAN": -0.37, "PBEsol": -0.36, "RPBE": -0.23}, {"member": "Rh", "note": "In r²SCAN, on the faces, the cell without the guest is magnetic, which may be an artefact.", "r²SCAN": -0.33, "PBEsol": -0.32, "RPBE": -0.26}, {"member": "Ir", "r²SCAN": -1.37, "PBEsol": -1.3, "RPBE": -1.12}], "agreement": {"margin": 0.05, "all methods": {"on_each_member's_sign": {"agree": 3, "disagree": 0}, "on_each_pair's_order": {"agree": 2, "disagree": 0, "too_close_to_tell": 1}}, "PBEsol against r²SCAN": {"on_each_member's_sign": {"agree": 3, "disagree": 0}, "on_each_pair's_order": {"agree": 2, "disagree": 0, "too_close_to_tell": 1}, "mean_difference": 0.03, "mean_absolute_difference_as_percent_of_the_mean_size": 4.3, "mean_absolute_difference_in_changes_between_members_as_percent_of_their_mean_size": 5.8}, "RPBE against r²SCAN": {"on_each_member's_sign": {"agree": 3, "disagree": 0}, "on_each_pair's_order": {"agree": 2, "disagree": 0, "too_close_to_tell": 1}, "mean_difference": 0.153, "mean_absolute_difference_as_percent_of_the_mean_size": 22.2, "mean_absolute_difference_in_changes_between_members_as_percent_of_their_mean_size": 17.3}}}]}